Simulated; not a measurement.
{"formula": "MgTaF6", "space_group": "C2/m", "property": "magnetic ground state among collinear orders", "method": {"name": "r²SCAN", "program": "dft", "known_error": "On insulators without a U in our tests, it told rightly whether a magnet has a net moment or is an antiferromagnet in 124 of 135, missed measured ordered moments by 0.4 μB on average, and gave an order to 9 of 22 that really have none. Its competing phases and elements may have used one too. Put on one zero, their energies agreed within 0.13 meV per atom in nine of ten, but about one magnetic run in fifty ended in another state."}, "notes": ["The moments are spins alone, and a site's is that within a sphere whose radius is about 0.4 of its atom's shortest bond. That holds only a third to three quarters of a 4d or 5d ion's spin.", "The values with spin–orbit coupling rest on a further run, with no atom moved and the spins started along c. All the others leave it out.", "The magnetic orders were compared without spin–orbit coupling, which is strong on Ta, and can change which is lowest."], "caution": "Some of these results are doubtful; see the notes after them.", "structure": {"cell": {"a": 8.987, "b": 5.749, "c": 5.218, "beta": 120.56}, "sites": [["Mg", "2a", 0, 0, 0], ["Ta", "2d", 0, 0.5, 0.5], ["F", "4i", 0.2453, 0, 0.3213], ["F", "8j", 0.0485, 0.2436, 0.7852]], "relaxed_in": "r²SCAN", "starting_structure": "a guess, made by putting other elements into a structure that a learned potential had relaxed, and scaling its cell"}, "values": {"magnetic_order": "ferromagnetic", "kind_of_order_is_decided_in_this_method": false, "net_moment_μB_per_formula_unit": 1.0, "magnetisation_T": 0.1, "site_moments_μB": {"Ta": 0.4}, "with_spin_orbit": {"sizes_of_spin_moments_μB": {"Ta": 0.38}, "net_spin_moment_μB_per_formula_unit": 0.96}, "without_it_on_the_same_k_points": {"sizes_of_spin_moments_μB": {"Ta": 0.4}, "net_spin_moment_μB_per_formula_unit": 1.0}, "list_of_orders_from_another_structure_or_filling": [{"order": "spins opposed in 7/12 of the Ta–Ta pairs at 5.59 Å", "energy_meV_per_magnetic_atom": -167}, {"order": "spins opposed in 2/3 of the Ta–Ta pairs at 5.59 Å", "energy_meV_per_magnetic_atom": -150}, {"order": "spins opposed in half of the Ta–Ta pairs at 5.59 Å", "energy_meV_per_magnetic_atom": -44}, {"order": "parallel spins", "energy_meV_per_magnetic_atom": 0}]}, "ground_state": {"method": "r²SCAN", "program": "dft", "energy_above_hull_meV_per_atom": 74}, "notes_on_the_results": {"notes": ["By their coarse meshes of k-points, the list's energies can be several meV off.", "The crystal's relaxation began in space group Fm-3m with 8 atoms in the primitive cell, and didn't keep that symmetry.", "The magnetic order is undecided, since the lowest states are too close to rank with confidence. One of them has opposed spins and no net moment, and the values are for another.", "No state is clearly lower than this one, of those found from nine collinear starts. The list's distances and energies, per Ta, are from rougher runs with fewer k-points, on the structure to which parallel spins first relaxed. With the two compared states relaxed and with the full k-points, the best other state lies 0.1 meV per Ta lower. That is so slight that parallel spins are shown by convention. The gap depends on the order: in r²SCAN and on the same k-points, another state, with opposed spins and no net moment, has a gap that is 0.06 eV wider. The list leaves out the state without moments, which lies at +262. In the list, the states at −44 and 0 are metals.", "Parallel spins gain 327 meV per Ta on leaving the crystal's symmetry, under which the electrons share a degenerate level's orbitals equally. That comes from filling some of those orbitals rather than others, together with the distortion, and mostly from the filling if the atoms hardly move.", "The list is from before parallel spins gained 327 meV per Ta, so its differences hold much of that gain, and aren't couplings of the spins.", "Without a U, the gap in r²SCAN of a compound with moments on an open d shell can be several times too narrow."]}}